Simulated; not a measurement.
{"formula": "Ba3Pt4Zn7", "space_group": "C2/m", "property": "Bader charges", "method": {"name": "r²SCAN, with Bader's analysis of the density", "program": "our DFT code", "known_error": "In our tests on over 100 crystals, our DFT code's and VASP's mean charges of an element differed by 0.01 e in the median, and by about 0.3 e at most, in perchlorates, where our DFT code's match a calculation with all the electrons."}, "notes": ["Sites are numbered by element in the order of the structure's list, and are given only where an element's atoms differ by 0.05 e or more.", "A Bader charge is not an oxidation state: in a salt it's usually smaller, and in an alloy it also counts how the atoms share the space.", "Our own script averages the atoms' charges, and gives any maximum of the density on a bond between two like atoms of a non-metal or metalloid to those atoms.", "Electrons between the atoms, as in an electride, count as an atom's unless the density has a maximum there.", "The values leave out spin–orbit coupling."], "caution": "The crystal's structure or ground state is in some doubt; see the notes after the results.", "values": {"mean_charges_e": {"Ba": 1.26, "Pt": -1.26, "Zn": 0.18}, "charges_of_unlike_sites_e": {"Pt1": -1.32, "Pt2": -1.19, "Zn1": 0.05, "Zn2": 0.26, "Zn3": 0.1, "Zn4": 0.24}, "mean_basin_volumes_Å3": {"Ba": 27.2, "Pt": 27.3, "Zn": 16.9}}, "structure": {"cell": {"a": 16.923, "b": 4.444, "c": 10.877, "beta": 130.96}, "sites": [["Ba", "2a", 0, 0, 0], ["Ba", "4i", 0.2961, 0, 0.3103], ["Pt", "4i", 0.0992, 0, 0.8012], ["Pt", "4i", 0.3157, 0, 0.6203], ["Zn", "2c", 0, 0, 0.5], ["Zn", "4i", 0.1106, 0, 0.3824], ["Zn", "4i", 0.2998, 0, 1.0138], ["Zn", "4i", 0.5064, 0, 0.7475]], "relaxed_in": "r²SCAN", "starting_structure": "a guess, made by putting other elements into a known structure and scaling its cell"}, "ground_state": {"method": "r²SCAN", "program": "our DFT code", "energy_above_hull_meV_per_atom": 49, "magnetic_order": "none"}, "notes_on_the_results": {"notes": ["The remaining notes are on the crystal's structure and ground state.", "The crystal's relaxation moved far from the starting structure."]}, "run_times": {"this_property": ["Our DFT code, r²SCAN single point with Bader charges (14 atoms, 288 k-points): 39 s on 16 vCPUs (AMD EPYC)."]}}